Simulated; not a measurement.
{"property": "ideal shear strength", "host": "TiAl", "host_structure": "L1₀", "load": "shear on (0 0 1) along [1 1 0]", "series": ["Ideal strengths of L1₀ TiAl", "The ideal strength of L1₀ crystals in shear on (0 0 1) along [1 1 0]"], "definition": "The crystal's (0 0 1) planes, whose normal is z, are sheared evenly towards [1 1 0], which is x, with its atoms and the other five stresses relaxed. The ideal strength is the first peak of the true stress against the engineering strain, along a path that keeps the cell's periodicity and the symmetry that the load leaves. It is an upper bound for a crystal with no defects, and real ones usually fail far below it.", "method": "r²SCAN, PBEsol and RPBE each relaxed the crystal and followed its own path, in VASP 6.6.1 (a patched build), in a cell of 2 atoms with 4,500 k-points and Methfessel–Paxton smearing of 0.2 eV. All values are from plane waves to 600 eV and the PAW datasets Ti_sv_GW and Al. Stresses were corrected for the basis's Pulay stress. An optimiser of ours relaxed whatever the load's symmetry leaves free, until what was left should change the stress by about 1% or 0.02 GPa, though a point, even the peak, can be some 6% high where the crystal is about to give way. The highest point was then nudged, within that symmetry, and relaxed again more tightly. A fall of under 2% or 0.12 GPa isn't counted as a peak. The peak is the highest calculated point, so its strain can be off by half a step, and its stress can be about 2% low. The runs had no spin. r²SCAN's path was tested near its highest stress, and further back if it was unstable there. The test took the phonons by finite displacements (Phonopy), at the 16 wavevectors of a supercell of 32 atoms with 128 k-points, and long waves in every direction from the elastic constants under that stress. It misses instabilities at other wavevectors, and any that has healed by that strain. Wavevectors are in the conventional cell's reciprocal vectors. There is no spin–orbit coupling, zero-point motion or temperature.", "known_errors": "On the cases calculated so far, the main method missed its check against published measurements, most of them taken from abstracts or at second hand: a crystal's lowest limit in shear differed from the stress at an indenter's first pop-in by 38% (1.9 GPa) at the median of 22 crystals, and was the higher in 12, and the order was right in 83% of the pairs whose measurements differ by over 30%. In a sample of cases, a finer k-mesh with less smearing moved most peaks by under 1%, but several metals' by up to 7%. Where a curve pauses, the mesh can also decide whether that pause counts as the first peak, and so change the value severalfold. Single points in a second code, our DFT code, on the same structures gave most peak stresses within 2%, and all over 1 GPa within 6%. A metal's first slope is less certain than its peak. ", "doubts": ["Some of these results are doubtful; see the notes after them."], "peak_stress_GPa": {"r2SCAN": 17.9, "PBEsol": 16.8, "RPBE": 15.3}, "agreement": "The methods span 2.6 GPa, or 16% of their mean size.", "strain_at_the_peak_percent": {"r2SCAN": 24.5, "PBEsol": 24.5, "RPBE": 24.5}, "how_the_path_ends": {"r2SCAN, PBEsol and RPBE": "The stress passes through a smooth peak."}, "earlier_instability": "In r²SCAN the path becomes unstable at about 18.8% strain and 17.1 GPa, which is 95% of its highest stress, by a soft phonon at q = (0.5, -0.5, 0). Beyond that the crystal would leave this path. It may fail there, or turn into a less symmetric form that carries more, which wasn't followed.", "peak_stress_over_modulus_under_this_load_r2SCAN": 0.144, "unstrained_crystal": {"space_group": "P4/mmm (123)", "conventional_cell_to_which_the_indices_refer": {"r2SCAN": {"a_ang": 3.975, "c_ang": 4.062}, "PBEsol": {"a_ang": 3.955, "c_ang": 4.04}, "RPBE": {"a_ang": 4.024, "c_ang": 4.104}}, "modulus_under_this_load_from_the_elastic_constants_r2SCAN_GPa": 124, "the_same_from_a_parabola_through_the_path's_first_three_points_r2SCAN_GPa": 125, "structure_r2SCAN": {"cell_ang": [[0.0, -2.811, 0.0], [2.811, 0.0, 0.0], [0.0, 0.0, 4.062]], "atoms_ang": ["Ti 0.000 0.000 0.000", "Al 1.405 -1.405 2.031"]}}, "path_r2SCAN": {"columns": ["strain_percent", "stress_GPa", "energy_meV_per_atom", "volume_change_percent", "strain_along_z_percent", "the_Ti–Al_bond_that_stretches_most_ang"], "rows": ["0.0 | 0.0 | 0.0 | 0.0 | 0.0 | 2.842", "1.4 | 1.74 | 1.2 | 0.0 | 0.0 | 2.856", "3.5 | 4.31 | 7.6 | 0.1 | 0.2 | 2.88", "7.0 | 8.34 | 30.0 | 0.5 | 0.8 | 2.924", "10.5 | 11.9 | 65.8 | 1.0 | 1.7 | 2.972", "14.0 | 14.7 | 113.0 | 1.7 | 3.0 | 3.024", "17.5 | 16.6 | 169.1 | 2.6 | 4.5 | 3.08", "21.0 | 17.7 | 230.5 | 3.4 | 6.2 | 3.139", "24.5 | 17.9 | 293.8 | 4.2 | 8.1 | 3.199", "28.0 | 17.5 | 355.6 | 5.0 | 9.8 | 3.259"]}, "tests_of_stability_r2SCAN": {"columns": ["strain_percent", "lowest_phonon", "stiffness_of_the_softest_long_wave_GPa"], "rows": ["14.0 | 1.82 THz at q = (0.5, 0, 0.5) | 16.8", "17.5 | 0.84 THz at q = (0, 0, 0.5) | 6.2", "21.0 | 1.74i THz at q = (0.5, -0.5, 0) | -0.4"]}, "path_PBEsol_strain_percent_and_stress_GPa": "0.0 0.0; 1.4 1.68; 3.5 4.16; 7.0 8.03; 10.5 11.4; 14.0 14.0; 17.5 15.8; 21.0 16.7; 24.5 16.8; 28.0 16.2", "path_RPBE_strain_percent_and_stress_GPa": "0.0 0.0; 1.4 1.5; 3.5 3.71; 7.0 7.17; 10.5 10.2; 14.0 12.6; 17.5 14.2; 21.0 15.1; 24.5 15.3; 28.0 14.8", "at_the_highest_stress_r2SCAN": {"space_group": "P2/m (10)", "stresses_xx_yy_zz_yz_xz_xy_GPa_tension_positive": [-0.01, 0.0, 0.0, 0.0, 17.9, 0.0], "bonds_in_the_cell_with_their_lengths_unstrained_and_here_ang": ["4 Ti–Al: 2.84 to 3.20", "1 Ti–Ti: 2.81 to 2.80", "1 Al–Al: 2.81 to 2.80", "1 Ti–Ti: 2.81 to 2.72", "1 Al–Al: 2.81 to 2.72", "4 Ti–Al: 2.84 to 2.74"], "structure": {"cell_ang": [[0.0, -2.796, 0.0], [2.722, 0.0, 0.0], [0.995, 0.0, 4.392]], "atoms_ang": ["Ti 0.000 0.000 0.000", "Al 1.859 -1.398 2.196"]}}, "notes_on_the_results": {"doubts": ["At the highest stress, r²SCAN has a state with moments of up to 0.77 μB that is 8.8 meV an atom lower. On the same structure its stress is about 17.5 GPa, against 17.9 without spin."]}, "run_times": ["r²SCAN relaxation of the crystal, in VASP (2 atoms): 382 s on 16 vCPUs (AMD EPYC).", "r²SCAN relaxations along the path, in VASP, 2 runs (2 atoms): 192 to 1,350 s each on 16 vCPUs (AMD EPYC).", "r²SCAN single point at the peak, and a trial of moments, in VASP (2 atoms): 335 s on 16 vCPUs (Intel Xeon).", "r²SCAN phonons and stiffness of the unstrained crystal, in VASP (32 atoms): 2,165 s on 32 vCPUs (AMD EPYC).", "r²SCAN phonons and stiffness of the strained crystal, in VASP, 3 runs (32 atoms): 4,615 to 8,005 s each on 32 vCPUs (AMD EPYC, Intel Xeon).", "PBEsol relaxation of the crystal, in VASP (2 atoms): 45 s on 16 vCPUs (AMD EPYC).", "PBEsol relaxations along the path, in VASP (2 atoms): 514 s on 16 vCPUs (AMD EPYC).", "RPBE relaxation of the crystal, in VASP (2 atoms): 51 s on 16 vCPUs (AMD EPYC).", "RPBE relaxations along the path, in VASP (2 atoms): 518 s on 16 vCPUs (AMD EPYC)."]}